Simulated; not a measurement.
{"series": "Wet etching by water, helped by H₃PO₄, with 3 further water molecules: SiF₃ bound to a glass's dopant through O", "what_changes": "the group that leaves", "about": "These values are gathered from the members' own records, and the series may have further members that aren't given here. A pair of members is compared in the methods that have both. The methods disagree on it if two put it in opposite orders, each by more than any stated margin, and it's otherwise too close to tell if one is within that margin. Signs are counted likewise. A percentage is null where the mean size is within the margin. Agreement between methods doesn't show that they're right.", "quantities": [{"quantity": "the free-energy barrier at 25 °C, in kJ/mol, as the largest rise from the separate reactants, their complex or an intermediate", "methods_and_checks": ["Each cluster is a free molecule, whose name gives the bond that breaks after a dash, or as atoms 1 and 2 of its SMILES, and one step's rate isn't a film's etch rate. The functionals' values are def2-TZVPD single points by PySCF 2.15.1, in SMD water unless another continuum is named, on B3LYP-D4's structures, which a learned potential proposed, and with B3LYP-D4's vibrations. Any CCSD(T) is Psi4 1.11's DLPNO, with MP2's correction to the basis limit and ωB97M-V's solvation. The separate reactants are the cluster alone, and the etchant with its waters, each at 1 mol/L but for water, which is pure. Every method's barrier is along the path whose top is the lowest found by ωB97M-V, though it may start from a minimum beside that path, and every method's highest free energy is on that same path, which needn't be the lowest by the other methods. These calculations missed their check against measurements. ωB97M-V's barriers are 13 kJ/mol (17%) off on average for molecules in water, and order 49 of 53 clearly different pairs rightly, but its differences are about as far off as the measured ones are large. Against films' etch rates it's 27 kJ/mol (30%) off for Si, Ge and their compounds, and 44 (54%) too low for metals' oxides. It orders only 24 of 35 clear pairs of films rightly, and wrongly makes nitride faster than silica in dilute HF, and Ge slower than Si in H₂O₂.", "Water's own path also runs in such a bath, so a barrier above water's doesn't mean that this etchant slows the step."], "members": [{"member": "SiF₃–OSi(OH)₃", "note": "Associative.", "ωB97M-V": 39.8, "PBE0-D3(BJ)": 43.5, "r²SCAN-D4": 35.7, "LC-ωPBE-D3(BJ)": 40.7, "ωB97M-V in C-PCM": 48.9}, {"member": "SiF₃–OB(OH)₂", "note": "Associative.", "ωB97M-V": 43.1, "PBE0-D3(BJ)": 39.8, "r²SCAN-D4": 38.9, "LC-ωPBE-D3(BJ)": 44.8, "ωB97M-V in C-PCM": 57.7}, {"member": "SiF₃–OB(OH)₃⁻", "note": "Associative.", "ωB97M-V": 26.7, "r²SCAN-D4": 25.5, "LC-ωPBE-D3(BJ)": 27.9, "ωB97M-V in C-PCM": 32.1}, {"member": "SiF₃–OPO(OH)₂", "note": "Associative.", "ωB97M-V": 43.7, "PBE0-D3(BJ)": 30.8, "r²SCAN-D4": 34.1, "LC-ωPBE-D3(BJ)": 47.3, "ωB97M-V in C-PCM": 59.0}, {"member": "SiF₃–OAs(OH)₂", "note": "Associative.", "ωB97M-V": 40.0, "PBE0-D3(BJ)": 29.0, "r²SCAN-D4": 23.2, "LC-ωPBE-D3(BJ)": 29.7, "ωB97M-V in C-PCM": 49.3}, {"member": "SiF₃–OGe(OH)₃", "note": "Associative. Its record lists a doubt.", "ωB97M-V": 41.3, "PBE0-D3(BJ)": 44.2, "r²SCAN-D4": 41.9, "LC-ωPBE-D3(BJ)": 43.3, "ωB97M-V in C-PCM": 45.5}, {"member": "SiF₃–OSO₂OH", "note": "Associative. Its record lists a doubt.", "ωB97M-V": 28.1, "PBE0-D3(BJ)": 31.2, "r²SCAN-D4": 29.7, "ωB97M-V in C-PCM": 31.5}]}, {"quantity": "the path's highest free energy above the separate reactants at 25 °C, in kJ/mol", "methods_and_checks": ["Each cluster is a free molecule, whose name gives the bond that breaks after a dash, or as atoms 1 and 2 of its SMILES, and one step's rate isn't a film's etch rate. The functionals' values are def2-TZVPD single points by PySCF 2.15.1, in SMD water unless another continuum is named, on B3LYP-D4's structures, which a learned potential proposed, and with B3LYP-D4's vibrations. Any CCSD(T) is Psi4 1.11's DLPNO, with MP2's correction to the basis limit and ωB97M-V's solvation. The separate reactants are the cluster alone, and the etchant with its waters, each at 1 mol/L but for water, which is pure. Every method's barrier is along the path whose top is the lowest found by ωB97M-V, though it may start from a minimum beside that path, and every method's highest free energy is on that same path, which needn't be the lowest by the other methods. These calculations missed their check against measurements. ωB97M-V's barriers are 13 kJ/mol (17%) off on average for molecules in water, and order 49 of 53 clearly different pairs rightly, but its differences are about as far off as the measured ones are large. Against films' etch rates it's 27 kJ/mol (30%) off for Si, Ge and their compounds, and 44 (54%) too low for metals' oxides. It orders only 24 of 35 clear pairs of films rightly, and wrongly makes nitride faster than silica in dilute HF, and Ge slower than Si in H₂O₂.", "Water's own path also runs in such a bath, so a barrier above water's doesn't mean that this etchant slows the step."], "members": [{"member": "SiF₃–OSi(OH)₃", "ωB97M-V": 39.8, "PBE0-D3(BJ)": 43.5, "r²SCAN-D4": 35.7, "LC-ωPBE-D3(BJ)": 40.7, "ωB97M-V in C-PCM": 48.9}, {"member": "SiF₃–OB(OH)₂", "ωB97M-V": 43.1, "PBE0-D3(BJ)": 39.8, "r²SCAN-D4": 34.4, "LC-ωPBE-D3(BJ)": 43.6, "ωB97M-V in C-PCM": 57.7}, {"member": "SiF₃–OB(OH)₃⁻", "ωB97M-V": 24.6, "r²SCAN-D4": 14.4, "LC-ωPBE-D3(BJ)": 24.8, "ωB97M-V in C-PCM": 23.2}, {"member": "SiF₃–OPO(OH)₂", "ωB97M-V": 4.1, "PBE0-D3(BJ)": -5.1, "r²SCAN-D4": -9.8, "LC-ωPBE-D3(BJ)": 0.4, "ωB97M-V in C-PCM": 17.5}, {"member": "SiF₃–OAs(OH)₂", "ωB97M-V": 40.0, "PBE0-D3(BJ)": 29.0, "r²SCAN-D4": 23.2, "LC-ωPBE-D3(BJ)": 29.7, "ωB97M-V in C-PCM": 49.3}, {"member": "SiF₃–OGe(OH)₃", "ωB97M-V": 41.3, "PBE0-D3(BJ)": 42.1, "r²SCAN-D4": 35.2, "LC-ωPBE-D3(BJ)": 40.1, "ωB97M-V in C-PCM": 45.5}, {"member": "SiF₃–OSO₂OH", "ωB97M-V": -28.5, "PBE0-D3(BJ)": -28.3, "r²SCAN-D4": -31.5, "LC-ωPBE-D3(BJ)": -30.1, "ωB97M-V in C-PCM": -12.3}]}]}